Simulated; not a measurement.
{"series": "Interstitial N at the dislocations of Ta", "what_changes": "the dislocation", "about": "These values are gathered from the members' own records, and the series may have further members that aren't given here. A pair of members is compared in the methods that have both. The methods disagree on it if two put it in opposite orders, each by more than any stated margin, and it's otherwise too close to tell if one is within that margin. Signs are counted likewise. A percentage is null where the mean size is within the margin. Agreement between methods doesn't show that they're right.", "quantities": [{"quantity": "the binding energy at the best place found, in eV (positive for attraction)", "methods_and_checks": ["Plane-wave PAW DFT, on periodic arrays of dislocations 1 to 4 nm apart. PBEsol relaxed the structures, or RPBE those of Fe, Co and Ni, and the other methods are single points. This kind of calculation narrowly missed its check against measurements. r²SCAN gave 9 of 13 bindings within a factor of 1.5 (median error 18%), while H in Al, N in Fe, O in Ta and Ag in Al were 36 to 70% too weak. Differences between like cases had 13 of 16 signs right, but a median error of 53%, where 50% was allowed. That covers only the hosts Al, Fe, Ni, Cu, Ag, Ta and W."], "members": [{"member": "1/2⟨111⟩ 71° mixed dislocation", "PBEsol": 0.33, "r²SCAN": 0.28, "RPBE": 0.3}, {"member": "1/2⟨111⟩ edge dislocation", "PBEsol": 0.36, "r²SCAN": 0.28, "RPBE": 0.3}, {"member": "1/2⟨111⟩ screw dislocation", "PBEsol": 0.35, "r²SCAN": 0.32, "RPBE": 0.34}, {"member": "⟨100⟩ edge dislocation", "PBEsol": 0.62, "r²SCAN": 0.52, "RPBE": 0.53}], "agreement": {"margin": 0.03, "all methods": {"on_each_member's_sign": {"agree": 4, "disagree": 0}, "on_each_pair's_order": {"agree": 3, "disagree": 0, "too_close_to_tell": 3}}, "r²SCAN against PBEsol": {"on_each_member's_sign": {"agree": 4, "disagree": 0}, "on_each_pair's_order": {"agree": 3, "disagree": 0, "too_close_to_tell": 3}, "mean_difference": -0.065, "mean_absolute_difference_as_percent_of_the_mean_size": 15.7, "mean_absolute_difference_in_changes_between_members_as_percent_of_their_mean_size": 27.3}, "RPBE against PBEsol": {"on_each_member's_sign": {"agree": 4, "disagree": 0}, "on_each_pair's_order": {"agree": 3, "disagree": 0, "too_close_to_tell": 3}, "mean_difference": -0.0475, "mean_absolute_difference_as_percent_of_the_mean_size": 11.4, "mean_absolute_difference_in_changes_between_members_as_percent_of_their_mean_size": 30.7}}}]}